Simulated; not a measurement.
{"series": "Thermal ALD on Mo₅Si₃(110) with Si2H6", "what_changes": "the metal's precursor", "about": "These values are gathered from the members' own records, and the series may have further members that aren't given here. A pair of members is compared in the methods that have both. The methods disagree on it if two put it in opposite orders, each by more than any stated margin, and it's otherwise too close to tell if one is within that margin. Signs are counted likewise. A percentage is null where the mean size is within the margin. Agreement between methods doesn't show that they're right.", "quantities": [{"quantity": "the lowest temperature at which the precursor by itself goes on depositing its metal, or a carbide, nitride, oxide or phosphide of it, in K", "methods_and_checks": ["Our own mean-field simulations of thermal ALD on one face of the film, every 25 °C from 50 to 650 °C, with rate constants from plane-wave DFT: rev-vdW-DF2's structures and vibrations, and each functional's single points. Doses are 10 Pa of the precursor for 2 s and 100 Pa of each co-reactant for 10 s. optB88-vdW is close kin to rev-vdW-DF2, and RPBE has no dispersion, which can give a molecule a false barrier to landing. The model has only the film's own surface and buries free carbon only where a quantity says so, so it can miss the decomposition that ends a real window. It assumes that by-products never return, so that an uphill cycle can run, that a dose of Si or B limits itself, and that just one layer of a compound film can react in a cycle, and mixes freely. It also assumes that H and a co-reactant's own species don't crowd the precursor's, though in DFT's layers they do. Many windows rest on that, so a note gives rev-vdW-DF2's value with shared crowding where it differs. Each cycle has its own list of steps, whose choice can change a carbon-bearing precursor's growth hundreds of times, and decide whether there is any. A full layer can jam, since a step's products need their whole size in it, which can give a false lack of growth. Growth can be very sensitive to those sizes: making one residue 7% smaller cut one cycle's a hundredfold, and giving fragments that differ only in H their own sizes, in place of one, moved some onsets by over 200 K, in several functionals alike. Growth counts as the film's where it's near its composition, the precursor doesn't go on depositing with its residues, and no one foreign solid stays favoured, with over one atom a nm² of its foreign elements on the face, through all the doses (in unlimited growth, the precursor's) of the last cycle, or of most of the last ones where they swing. One usually is after some dose, so a real film may be impure. Growth doesn't count as self-limited where a longer dose of the precursor, or of a co-reactant with Al or Zn, was found to raise the deposit steeply, to several layers. All four functionals put every checked deposition from a halide, a carbonyl or RuO4 too far uphill, by about half of its enthalpy's mean size, so a lack of growth, or etching, may be false even where they agree. This model missed our pass mark against published processes (70% of each outcome right, and temperatures within 50 K, better than guessing their median and 75% in order). So did an earlier version, whose cases guided its changes. It ran at its own doses, on flat faces, and is fitted to no case, but wasn't built blind to any. Growth counted, self-limited or not, at any temperature that the paper tried, unless one foreign solid stayed favoured. The figures are rev-vdW-DF2's. Its new cases are too few for a pass. Of 6 processes that grew the metal, it grew it in 3, but all of those are just old cases with one more dose. In 6 that grew an oxide or a nitride, it grew no metal, but nothing else either. For 7 precursors, its temperatures of decomposition were a mean 219 K from the published ones (42% of the absolute temperature; +162 K with its sign), or 120 K (23%; +40 K) if their carbon can become graphite, against 85 K for guessing their median. Many of the published ones are only upper bounds, and one is disputed. On the old cases, which are no test of the changes, it grew the metal in 19 of the 24 that did (RPBE in 4, and rev-vdW-DF2 in 2 if every adsorbate crowds every other), and wrongly in 3 of the 11 that didn't. It was off by 78 K (16%; +58 K) in 18 lowest reported temperatures of growth, against 47 K for guessing, and by 267 K (50%; +255 K) in 8 of decomposition, or 126 K (24%; +37 K) with graphite, against 86 K. Temperatures outside 50 to 650 °C count as those ends, and without graphite 9 of the 15 precursors didn't decompose below 650 °C. Most of the processes that grew the metal burn the ligands of Ru, Rh or Ir, and none confirms the model's growth from a chloride, or of a silicide or an aluminide. The model also missed our pass mark on published processes for Co, Cu, Ni, Pt, W and four nitrides, with no silicide or aluminide among them. They were listed beforehand, but the model was then changed after runs on closely related cycles, and a few weren't calculated. In rev-vdW-DF2 it grew the metal in 13 of 15 that did (7 if every adsorbate crowds every other, and 4 in RPBE), though two of those were only a Cu precursor's own decomposition. The count stayed at 13 until more of nitrogen's steps were added, which made it 14, but that came after these results had been seen, so the gain is no test. It grew the metal in just 2 of 12 more that had been set aside as poorer tests. It grew a conducting nitride in 2 of 10 that did, and only from 450 °C. Of 28 that gave an oxide, another nitride or nothing, it wrongly grew the conductor in 11 (4 with that crowding), and nothing in 14. With O₂ or O₃ as the only co-reactant, all 12 processes of Co, Cu, Ni and W really gave oxides, but it gave the metal in 7. It was off by a mean 122 K (23% of the absolute temperature; +89 K with its sign) in 11 lowest reported temperatures of growth, most of all on the nitrides, against 79 K for guessing their median. In 11 temperatures of decomposition, many only bounds and none on Cu or Ni, it was off by 264 K (51%; +264 K), or 135 K (26%; +84 K) with graphite, against 66 K. Those figures count as 650 °C the 2 that didn't grow below that, and the 7 that didn't decompose (1 with graphite)."], "members": [{"member": "Mo((CH3)3CN)2(N(CH3)2)2", "note": "No temperature can be given in RPBE. Any metal from the precursor by itself grows at this compound face's rates, though it would soon cover the face, so such growth may be false. The precursor's carbon has no sink in the model's main runs, so any that stays shuts the face, and limits the growth by assumption. A lack of deposition by the precursor alone, or a window's upper end, is therefore no sign that it's stable. In the other limit, if its carbon can also become graphite with no barrier, which may be too easy, the precursor alone first goes on depositing at 475 °C in rev-vdW-DF2. Only bare C atoms and chains become graphite, so any other fragments can jam the face, and delay that by over 100 K. Near or below the simulated amounts of N*, DFT's layers rebuild the face or react, so their saturation is unsure, and a real face may go on reacting.", "rev-vdW-DF2": 748.0, "r²SCAN+rVV10": 848.0, "optB88-vdW": 798.0}, {"member": "Mo(C6H6)2", "note": "No temperature can be given in rev-vdW-DF2, r²SCAN+rVV10, optB88-vdW and RPBE. The precursor's carbon has no sink in the model's main runs, so any that stays shuts the face, and limits the growth by assumption. A lack of deposition by the precursor alone, or a window's upper end, is therefore no sign that it's stable. In the other limit, if its carbon can also become graphite with no barrier, which may be too easy, the precursor alone first goes on depositing at 500 °C in rev-vdW-DF2. Only bare C atoms and chains become graphite, so any other fragments can jam the face, and delay that by over 100 K."}, {"member": "Mo(CO)6", "note": "No temperature can be given in RPBE. Any metal from the precursor by itself grows at this compound face's rates, though it would soon cover the face, so such growth may be false. The precursor's carbon has no sink in the model's main runs, so any that stays shuts the face, and limits the growth by assumption. A lack of deposition by the precursor alone, or a window's upper end, is therefore no sign that it's stable. In the other limit, if its carbon can also become graphite with no barrier, which may be too easy, the precursor alone first goes on depositing at 450 °C in rev-vdW-DF2. Only bare C atoms and chains become graphite, so any other fragments can jam the face, and delay that by over 100 K.", "rev-vdW-DF2": 723.0, "r²SCAN+rVV10": 648.0}, {"member": "Mo(N(CH3)2)4", "note": "No temperature can be given in RPBE. Any metal from the precursor by itself grows at this compound face's rates, though it would soon cover the face, so such growth may be false. The precursor's carbon has no sink in the model's main runs, so any that stays shuts the face, and limits the growth by assumption. A lack of deposition by the precursor alone, or a window's upper end, is therefore no sign that it's stable. In the other limit, if its carbon can also become graphite with no barrier, which may be too easy, the precursor alone first goes on depositing at 200 °C in rev-vdW-DF2. Only bare C atoms and chains become graphite, so any other fragments can jam the face, and delay that by over 100 K.", "rev-vdW-DF2": 473.0, "r²SCAN+rVV10": 498.0, "optB88-vdW": 473.0}, {"member": "MoBr4", "note": "None up to 923 K in RPBE. Any metal from the precursor by itself grows at this compound face's rates, though it would soon cover the face, so such growth may be false. MoBr3 leaves as fast as its vapour pressure in the model allows at 400 °C in r²SCAN+rVV10. That rate is an upper bound, and the pressure can be several powers of ten off, so any etching, onset or end of growth there is unsure.", "rev-vdW-DF2": 823.0, "r²SCAN+rVV10": 873.0, "optB88-vdW": 798.0}, {"member": "MoCl4", "note": "None up to 923 K in rev-vdW-DF2, r²SCAN+rVV10, optB88-vdW and RPBE. MoCl3 leaves as fast as its vapour pressure in the model allows at 350 °C in r²SCAN+rVV10; 375 °C in optB88-vdW. That rate is an upper bound, and the pressure can be several powers of ten off, so any etching, onset or end of growth there is unsure."}, {"member": "MoCl5", "note": "None up to 923 K in rev-vdW-DF2, r²SCAN+rVV10, optB88-vdW and RPBE."}, {"member": "MoF5", "note": "None up to 923 K in rev-vdW-DF2, optB88-vdW and RPBE. Any metal from the precursor by itself grows at this compound face's rates, though it would soon cover the face, so such growth may be false. MoF4 leaves as fast as its vapour pressure in the model allows at 100 to 150 °C in rev-vdW-DF2; 200 to 275 °C in r²SCAN+rVV10; 150 to 225 °C in optB88-vdW. That rate is an upper bound, and the pressure can be several powers of ten off, so any etching, onset or end of growth there is unsure. Near or below the simulated amounts of F*, DFT's layers rebuild the face or react, so their saturation is unsure, and a real face may go on reacting.", "r²SCAN+rVV10": 523.0}, {"member": "MoF6", "note": "None up to 923 K in rev-vdW-DF2, r²SCAN+rVV10, optB88-vdW and RPBE. Near or below the simulated amounts of F*, DFT's layers rebuild the face or react, so their saturation is unsure, and a real face may go on reacting."}, {"member": "MoH2Cp2", "note": "No temperature can be given in rev-vdW-DF2, r²SCAN+rVV10, optB88-vdW and RPBE. The precursor's carbon has no sink in the model's main runs, so any that stays shuts the face, and limits the growth by assumption. A lack of deposition by the precursor alone, or a window's upper end, is therefore no sign that it's stable. In the other limit, if its carbon can also become graphite with no barrier, which may be too easy, the precursor alone first goes on depositing at 625 °C in rev-vdW-DF2. Only bare C atoms and chains become graphite, so any other fragments can jam the face, and delay that by over 100 K."}, {"member": "MoI4", "note": "Any metal from the precursor by itself grows at this compound face's rates, though it would soon cover the face, so such growth may be false. MoI3 leaves as fast as its vapour pressure in the model allows at 400 to 500 °C in rev-vdW-DF2; 425 to 550 °C in r²SCAN+rVV10; 425 to 500 °C in optB88-vdW. That rate is an upper bound, and the pressure can be several powers of ten off, so any etching, onset or end of growth there is unsure. In rev-vdW-DF2 MoI4's dose is over 10,000 times its vapour pressure at 50 to 75 °C, so it would probably just condense there. The model doesn't let it, so any growth there may be false.", "rev-vdW-DF2": 698.0, "r²SCAN+rVV10": 798.0, "optB88-vdW": 673.0, "RPBE": 623.0}, {"member": "MoO2Br2", "note": "None up to 923 K in rev-vdW-DF2, r²SCAN+rVV10, optB88-vdW and RPBE. MoOBr2 or SiO leaves as fast as its vapour pressure in the model allows at 550 to 575 °C in rev-vdW-DF2; 375 °C in r²SCAN+rVV10; 575 °C in optB88-vdW. That rate is an upper bound, and the pressure can be several powers of ten off, so any etching, onset or end of growth there is unsure. Near or below the simulated amounts of O*, DFT's layers rebuild the face or react, so their saturation is unsure, and a real face may go on reacting."}, {"member": "MoO2Cl2", "note": "None up to 923 K in rev-vdW-DF2, r²SCAN+rVV10, optB88-vdW and RPBE. MoOCl2 or SiO leaves as fast as its vapour pressure in the model allows at 550 to 575 °C in rev-vdW-DF2; 350 °C in r²SCAN+rVV10; 575 °C in optB88-vdW. That rate is an upper bound, and the pressure can be several powers of ten off, so any etching, onset or end of growth there is unsure. Near or below the simulated amounts of O*, DFT's layers rebuild the face or react, so their saturation is unsure, and a real face may go on reacting."}, {"member": "MoOCl4", "note": "None up to 923 K in rev-vdW-DF2, r²SCAN+rVV10, optB88-vdW and RPBE. Near or below the simulated amounts of O*, DFT's layers rebuild the face or react, so their saturation is unsure, and a real face may go on reacting."}]}, {"quantity": "the lowest temperature at which one dose of the precursor by itself leaves a C atom a nm² in broken ligands, in K", "methods_and_checks": ["Our own mean-field simulations of thermal ALD on one face of the film, every 25 °C from 50 to 650 °C, with rate constants from plane-wave DFT: rev-vdW-DF2's structures and vibrations, and each functional's single points. Doses are 10 Pa of the precursor for 2 s and 100 Pa of each co-reactant for 10 s. optB88-vdW is close kin to rev-vdW-DF2, and RPBE has no dispersion, which can give a molecule a false barrier to landing. The model has only the film's own surface and buries free carbon only where a quantity says so, so it can miss the decomposition that ends a real window. It assumes that by-products never return, so that an uphill cycle can run, that a dose of Si or B limits itself, and that just one layer of a compound film can react in a cycle, and mixes freely. It also assumes that H and a co-reactant's own species don't crowd the precursor's, though in DFT's layers they do. Many windows rest on that, so a note gives rev-vdW-DF2's value with shared crowding where it differs. Each cycle has its own list of steps, whose choice can change a carbon-bearing precursor's growth hundreds of times, and decide whether there is any. A full layer can jam, since a step's products need their whole size in it, which can give a false lack of growth. Growth can be very sensitive to those sizes: making one residue 7% smaller cut one cycle's a hundredfold, and giving fragments that differ only in H their own sizes, in place of one, moved some onsets by over 200 K, in several functionals alike. Growth counts as the film's where it's near its composition, the precursor doesn't go on depositing with its residues, and no one foreign solid stays favoured, with over one atom a nm² of its foreign elements on the face, through all the doses (in unlimited growth, the precursor's) of the last cycle, or of most of the last ones where they swing. One usually is after some dose, so a real film may be impure. Growth doesn't count as self-limited where a longer dose of the precursor, or of a co-reactant with Al or Zn, was found to raise the deposit steeply, to several layers. All four functionals put every checked deposition from a halide, a carbonyl or RuO4 too far uphill, by about half of its enthalpy's mean size, so a lack of growth, or etching, may be false even where they agree. This model missed our pass mark against published processes (70% of each outcome right, and temperatures within 50 K, better than guessing their median and 75% in order). So did an earlier version, whose cases guided its changes. It ran at its own doses, on flat faces, and is fitted to no case, but wasn't built blind to any. Growth counted, self-limited or not, at any temperature that the paper tried, unless one foreign solid stayed favoured. The figures are rev-vdW-DF2's. Its new cases are too few for a pass. Of 6 processes that grew the metal, it grew it in 3, but all of those are just old cases with one more dose. In 6 that grew an oxide or a nitride, it grew no metal, but nothing else either. For 7 precursors, its temperatures of decomposition were a mean 219 K from the published ones (42% of the absolute temperature; +162 K with its sign), or 120 K (23%; +40 K) if their carbon can become graphite, against 85 K for guessing their median. Many of the published ones are only upper bounds, and one is disputed. On the old cases, which are no test of the changes, it grew the metal in 19 of the 24 that did (RPBE in 4, and rev-vdW-DF2 in 2 if every adsorbate crowds every other), and wrongly in 3 of the 11 that didn't. It was off by 78 K (16%; +58 K) in 18 lowest reported temperatures of growth, against 47 K for guessing, and by 267 K (50%; +255 K) in 8 of decomposition, or 126 K (24%; +37 K) with graphite, against 86 K. Temperatures outside 50 to 650 °C count as those ends, and without graphite 9 of the 15 precursors didn't decompose below 650 °C. Most of the processes that grew the metal burn the ligands of Ru, Rh or Ir, and none confirms the model's growth from a chloride, or of a silicide or an aluminide. The model also missed our pass mark on published processes for Co, Cu, Ni, Pt, W and four nitrides, with no silicide or aluminide among them. They were listed beforehand, but the model was then changed after runs on closely related cycles, and a few weren't calculated. In rev-vdW-DF2 it grew the metal in 13 of 15 that did (7 if every adsorbate crowds every other, and 4 in RPBE), though two of those were only a Cu precursor's own decomposition. The count stayed at 13 until more of nitrogen's steps were added, which made it 14, but that came after these results had been seen, so the gain is no test. It grew the metal in just 2 of 12 more that had been set aside as poorer tests. It grew a conducting nitride in 2 of 10 that did, and only from 450 °C. Of 28 that gave an oxide, another nitride or nothing, it wrongly grew the conductor in 11 (4 with that crowding), and nothing in 14. With O₂ or O₃ as the only co-reactant, all 12 processes of Co, Cu, Ni and W really gave oxides, but it gave the metal in 7. It was off by a mean 122 K (23% of the absolute temperature; +89 K with its sign) in 11 lowest reported temperatures of growth, most of all on the nitrides, against 79 K for guessing their median. In 11 temperatures of decomposition, many only bounds and none on Cu or Ni, it was off by 264 K (51%; +264 K), or 135 K (26%; +84 K) with graphite, against 66 K. Those figures count as 650 °C the 2 that didn't grow below that, and the 7 that didn't decompose (1 with graphite)."], "members": [{"member": "Mo((CH3)3CN)2(N(CH3)2)2", "note": "None up to 923 K in RPBE. Perhaps lower in rev-vdW-DF2, r²SCAN+rVV10 and optB88-vdW. Any metal from the precursor by itself grows at this compound face's rates, though it would soon cover the face, so such growth may be false. The precursor's carbon has no sink in the model's main runs, so any that stays shuts the face, and limits the growth by assumption. A lack of deposition by the precursor alone, or a window's upper end, is therefore no sign that it's stable. In the other limit, if its carbon can also become graphite with no barrier, which may be too easy, the precursor alone first goes on depositing at 475 °C in rev-vdW-DF2. Only bare C atoms and chains become graphite, so any other fragments can jam the face, and delay that by over 100 K. Near or below the simulated amounts of N*, DFT's layers rebuild the face or react, so their saturation is unsure, and a real face may go on reacting.", "rev-vdW-DF2": 323.0, "r²SCAN+rVV10": 323.0, "optB88-vdW": 323.0}, {"member": "Mo(C6H6)2", "note": "None up to 923 K in RPBE. Perhaps lower in rev-vdW-DF2, r²SCAN+rVV10 and optB88-vdW. The precursor's carbon has no sink in the model's main runs, so any that stays shuts the face, and limits the growth by assumption. A lack of deposition by the precursor alone, or a window's upper end, is therefore no sign that it's stable. In the other limit, if its carbon can also become graphite with no barrier, which may be too easy, the precursor alone first goes on depositing at 500 °C in rev-vdW-DF2. Only bare C atoms and chains become graphite, so any other fragments can jam the face, and delay that by over 100 K.", "rev-vdW-DF2": 323.0, "r²SCAN+rVV10": 323.0, "optB88-vdW": 323.0}, {"member": "Mo(CO)6", "note": "None up to 923 K in rev-vdW-DF2, r²SCAN+rVV10, optB88-vdW and RPBE. Any metal from the precursor by itself grows at this compound face's rates, though it would soon cover the face, so such growth may be false. The precursor's carbon has no sink in the model's main runs, so any that stays shuts the face, and limits the growth by assumption. A lack of deposition by the precursor alone, or a window's upper end, is therefore no sign that it's stable. In the other limit, if its carbon can also become graphite with no barrier, which may be too easy, the precursor alone first goes on depositing at 450 °C in rev-vdW-DF2. Only bare C atoms and chains become graphite, so any other fragments can jam the face, and delay that by over 100 K."}, {"member": "Mo(N(CH3)2)4", "note": "None up to 923 K in RPBE. Perhaps lower in rev-vdW-DF2, r²SCAN+rVV10 and optB88-vdW. Any metal from the precursor by itself grows at this compound face's rates, though it would soon cover the face, so such growth may be false. The precursor's carbon has no sink in the model's main runs, so any that stays shuts the face, and limits the growth by assumption. A lack of deposition by the precursor alone, or a window's upper end, is therefore no sign that it's stable. In the other limit, if its carbon can also become graphite with no barrier, which may be too easy, the precursor alone first goes on depositing at 200 °C in rev-vdW-DF2. Only bare C atoms and chains become graphite, so any other fragments can jam the face, and delay that by over 100 K.", "rev-vdW-DF2": 323.0, "r²SCAN+rVV10": 323.0, "optB88-vdW": 323.0}, {"member": "MoH2Cp2", "note": "Perhaps lower in rev-vdW-DF2, r²SCAN+rVV10 and optB88-vdW. The precursor's carbon has no sink in the model's main runs, so any that stays shuts the face, and limits the growth by assumption. A lack of deposition by the precursor alone, or a window's upper end, is therefore no sign that it's stable. In the other limit, if its carbon can also become graphite with no barrier, which may be too easy, the precursor alone first goes on depositing at 625 °C in rev-vdW-DF2. Only bare C atoms and chains become graphite, so any other fragments can jam the face, and delay that by over 100 K.", "rev-vdW-DF2": 323.0, "r²SCAN+rVV10": 323.0, "optB88-vdW": 323.0, "RPBE": 773.0}], "agreement": {"margin": 25.0, "all methods but RPBE": {"on_each_member's_sign": {"agree": 4, "disagree": 0}, "on_each_pair's_order": {"agree": 0, "disagree": 0, "too_close_to_tell": 6}}, "all methods": {"on_each_member's_sign": {"agree": 4, "disagree": 0}, "on_each_pair's_order": {"agree": 0, "disagree": 0, "too_close_to_tell": 6}}, "r²SCAN+rVV10 against rev-vdW-DF2": {"on_each_member's_sign": {"agree": 4, "disagree": 0}, "on_each_pair's_order": {"agree": 0, "disagree": 0, "too_close_to_tell": 6}, "mean_difference": 0.0, "mean_absolute_difference_as_percent_of_the_mean_size": 0.0, "mean_absolute_difference_in_changes_between_members_as_percent_of_their_mean_size": null}, "optB88-vdW against rev-vdW-DF2": {"on_each_member's_sign": {"agree": 4, "disagree": 0}, "on_each_pair's_order": {"agree": 0, "disagree": 0, "too_close_to_tell": 6}, "mean_difference": 0.0, "mean_absolute_difference_as_percent_of_the_mean_size": 0.0, "mean_absolute_difference_in_changes_between_members_as_percent_of_their_mean_size": null}}}, {"quantity": "the lowest temperature at which the precursor by itself goes on depositing if its carbon can also become graphite with no barrier, in K", "methods_and_checks": ["Our own mean-field simulations of thermal ALD on one face of the film, every 25 °C from 50 to 650 °C, with rate constants from plane-wave DFT: rev-vdW-DF2's structures and vibrations, and each functional's single points. Doses are 10 Pa of the precursor for 2 s and 100 Pa of each co-reactant for 10 s. optB88-vdW is close kin to rev-vdW-DF2, and RPBE has no dispersion, which can give a molecule a false barrier to landing. The model has only the film's own surface and buries free carbon only where a quantity says so, so it can miss the decomposition that ends a real window. It assumes that by-products never return, so that an uphill cycle can run, that a dose of Si or B limits itself, and that just one layer of a compound film can react in a cycle, and mixes freely. It also assumes that H and a co-reactant's own species don't crowd the precursor's, though in DFT's layers they do. Many windows rest on that, so a note gives rev-vdW-DF2's value with shared crowding where it differs. Each cycle has its own list of steps, whose choice can change a carbon-bearing precursor's growth hundreds of times, and decide whether there is any. A full layer can jam, since a step's products need their whole size in it, which can give a false lack of growth. Growth can be very sensitive to those sizes: making one residue 7% smaller cut one cycle's a hundredfold, and giving fragments that differ only in H their own sizes, in place of one, moved some onsets by over 200 K, in several functionals alike. Growth counts as the film's where it's near its composition, the precursor doesn't go on depositing with its residues, and no one foreign solid stays favoured, with over one atom a nm² of its foreign elements on the face, through all the doses (in unlimited growth, the precursor's) of the last cycle, or of most of the last ones where they swing. One usually is after some dose, so a real film may be impure. Growth doesn't count as self-limited where a longer dose of the precursor, or of a co-reactant with Al or Zn, was found to raise the deposit steeply, to several layers. All four functionals put every checked deposition from a halide, a carbonyl or RuO4 too far uphill, by about half of its enthalpy's mean size, so a lack of growth, or etching, may be false even where they agree. This model missed our pass mark against published processes (70% of each outcome right, and temperatures within 50 K, better than guessing their median and 75% in order). So did an earlier version, whose cases guided its changes. It ran at its own doses, on flat faces, and is fitted to no case, but wasn't built blind to any. Growth counted, self-limited or not, at any temperature that the paper tried, unless one foreign solid stayed favoured. The figures are rev-vdW-DF2's. Its new cases are too few for a pass. Of 6 processes that grew the metal, it grew it in 3, but all of those are just old cases with one more dose. In 6 that grew an oxide or a nitride, it grew no metal, but nothing else either. For 7 precursors, its temperatures of decomposition were a mean 219 K from the published ones (42% of the absolute temperature; +162 K with its sign), or 120 K (23%; +40 K) if their carbon can become graphite, against 85 K for guessing their median. Many of the published ones are only upper bounds, and one is disputed. On the old cases, which are no test of the changes, it grew the metal in 19 of the 24 that did (RPBE in 4, and rev-vdW-DF2 in 2 if every adsorbate crowds every other), and wrongly in 3 of the 11 that didn't. It was off by 78 K (16%; +58 K) in 18 lowest reported temperatures of growth, against 47 K for guessing, and by 267 K (50%; +255 K) in 8 of decomposition, or 126 K (24%; +37 K) with graphite, against 86 K. Temperatures outside 50 to 650 °C count as those ends, and without graphite 9 of the 15 precursors didn't decompose below 650 °C. Most of the processes that grew the metal burn the ligands of Ru, Rh or Ir, and none confirms the model's growth from a chloride, or of a silicide or an aluminide. The model also missed our pass mark on published processes for Co, Cu, Ni, Pt, W and four nitrides, with no silicide or aluminide among them. They were listed beforehand, but the model was then changed after runs on closely related cycles, and a few weren't calculated. In rev-vdW-DF2 it grew the metal in 13 of 15 that did (7 if every adsorbate crowds every other, and 4 in RPBE), though two of those were only a Cu precursor's own decomposition. The count stayed at 13 until more of nitrogen's steps were added, which made it 14, but that came after these results had been seen, so the gain is no test. It grew the metal in just 2 of 12 more that had been set aside as poorer tests. It grew a conducting nitride in 2 of 10 that did, and only from 450 °C. Of 28 that gave an oxide, another nitride or nothing, it wrongly grew the conductor in 11 (4 with that crowding), and nothing in 14. With O₂ or O₃ as the only co-reactant, all 12 processes of Co, Cu, Ni and W really gave oxides, but it gave the metal in 7. It was off by a mean 122 K (23% of the absolute temperature; +89 K with its sign) in 11 lowest reported temperatures of growth, most of all on the nitrides, against 79 K for guessing their median. In 11 temperatures of decomposition, many only bounds and none on Cu or Ni, it was off by 264 K (51%; +264 K), or 135 K (26%; +84 K) with graphite, against 66 K. Those figures count as 650 °C the 2 that didn't grow below that, and the 7 that didn't decompose (1 with graphite)."], "members": [{"member": "Mo((CH3)3CN)2(N(CH3)2)2", "note": "No temperature can be given in RPBE. Any metal from the precursor by itself grows at this compound face's rates, though it would soon cover the face, so such growth may be false. The precursor's carbon has no sink in the model's main runs, so any that stays shuts the face, and limits the growth by assumption. A lack of deposition by the precursor alone, or a window's upper end, is therefore no sign that it's stable. In the other limit, if its carbon can also become graphite with no barrier, which may be too easy, the precursor alone first goes on depositing at 475 °C in rev-vdW-DF2. Only bare C atoms and chains become graphite, so any other fragments can jam the face, and delay that by over 100 K. Near or below the simulated amounts of N*, DFT's layers rebuild the face or react, so their saturation is unsure, and a real face may go on reacting.", "rev-vdW-DF2": 748.0, "r²SCAN+rVV10": 823.0, "optB88-vdW": 798.0}, {"member": "Mo(C6H6)2", "note": "No temperature can be given in RPBE. The precursor's carbon has no sink in the model's main runs, so any that stays shuts the face, and limits the growth by assumption. A lack of deposition by the precursor alone, or a window's upper end, is therefore no sign that it's stable. In the other limit, if its carbon can also become graphite with no barrier, which may be too easy, the precursor alone first goes on depositing at 500 °C in rev-vdW-DF2. Only bare C atoms and chains become graphite, so any other fragments can jam the face, and delay that by over 100 K.", "rev-vdW-DF2": 773.0, "r²SCAN+rVV10": 823.0, "optB88-vdW": 773.0}, {"member": "Mo(CO)6", "note": "No temperature can be given in RPBE. Any metal from the precursor by itself grows at this compound face's rates, though it would soon cover the face, so such growth may be false. The precursor's carbon has no sink in the model's main runs, so any that stays shuts the face, and limits the growth by assumption. A lack of deposition by the precursor alone, or a window's upper end, is therefore no sign that it's stable. In the other limit, if its carbon can also become graphite with no barrier, which may be too easy, the precursor alone first goes on depositing at 450 °C in rev-vdW-DF2. Only bare C atoms and chains become graphite, so any other fragments can jam the face, and delay that by over 100 K.", "rev-vdW-DF2": 723.0, "r²SCAN+rVV10": 648.0}, {"member": "Mo(N(CH3)2)4", "note": "No temperature can be given in RPBE. Any metal from the precursor by itself grows at this compound face's rates, though it would soon cover the face, so such growth may be false. The precursor's carbon has no sink in the model's main runs, so any that stays shuts the face, and limits the growth by assumption. A lack of deposition by the precursor alone, or a window's upper end, is therefore no sign that it's stable. In the other limit, if its carbon can also become graphite with no barrier, which may be too easy, the precursor alone first goes on depositing at 200 °C in rev-vdW-DF2. Only bare C atoms and chains become graphite, so any other fragments can jam the face, and delay that by over 100 K.", "rev-vdW-DF2": 473.0, "r²SCAN+rVV10": 498.0, "optB88-vdW": 473.0}, {"member": "MoH2Cp2", "note": "No temperature can be given in r²SCAN+rVV10 and RPBE. The precursor's carbon has no sink in the model's main runs, so any that stays shuts the face, and limits the growth by assumption. A lack of deposition by the precursor alone, or a window's upper end, is therefore no sign that it's stable. In the other limit, if its carbon can also become graphite with no barrier, which may be too easy, the precursor alone first goes on depositing at 625 °C in rev-vdW-DF2. Only bare C atoms and chains become graphite, so any other fragments can jam the face, and delay that by over 100 K.", "rev-vdW-DF2": 898.0, "optB88-vdW": 848.0}]}, {"quantity": "the width of the film's window of self-limited growth up to 400 °C, in K (25 for each temperature in it)", "methods_and_checks": ["Our own mean-field simulations of thermal ALD on one face of the film, every 25 °C from 50 to 650 °C, with rate constants from plane-wave DFT: rev-vdW-DF2's structures and vibrations, and each functional's single points. Doses are 10 Pa of the precursor for 2 s and 100 Pa of each co-reactant for 10 s. optB88-vdW is close kin to rev-vdW-DF2, and RPBE has no dispersion, which can give a molecule a false barrier to landing. The model has only the film's own surface and buries free carbon only where a quantity says so, so it can miss the decomposition that ends a real window. It assumes that by-products never return, so that an uphill cycle can run, that a dose of Si or B limits itself, and that just one layer of a compound film can react in a cycle, and mixes freely. It also assumes that H and a co-reactant's own species don't crowd the precursor's, though in DFT's layers they do. Many windows rest on that, so a note gives rev-vdW-DF2's value with shared crowding where it differs. Each cycle has its own list of steps, whose choice can change a carbon-bearing precursor's growth hundreds of times, and decide whether there is any. A full layer can jam, since a step's products need their whole size in it, which can give a false lack of growth. Growth can be very sensitive to those sizes: making one residue 7% smaller cut one cycle's a hundredfold, and giving fragments that differ only in H their own sizes, in place of one, moved some onsets by over 200 K, in several functionals alike. Growth counts as the film's where it's near its composition, the precursor doesn't go on depositing with its residues, and no one foreign solid stays favoured, with over one atom a nm² of its foreign elements on the face, through all the doses (in unlimited growth, the precursor's) of the last cycle, or of most of the last ones where they swing. One usually is after some dose, so a real film may be impure. Growth doesn't count as self-limited where a longer dose of the precursor, or of a co-reactant with Al or Zn, was found to raise the deposit steeply, to several layers. All four functionals put every checked deposition from a halide, a carbonyl or RuO4 too far uphill, by about half of its enthalpy's mean size, so a lack of growth, or etching, may be false even where they agree. This model missed our pass mark against published processes (70% of each outcome right, and temperatures within 50 K, better than guessing their median and 75% in order). So did an earlier version, whose cases guided its changes. It ran at its own doses, on flat faces, and is fitted to no case, but wasn't built blind to any. Growth counted, self-limited or not, at any temperature that the paper tried, unless one foreign solid stayed favoured. The figures are rev-vdW-DF2's. Its new cases are too few for a pass. Of 6 processes that grew the metal, it grew it in 3, but all of those are just old cases with one more dose. In 6 that grew an oxide or a nitride, it grew no metal, but nothing else either. For 7 precursors, its temperatures of decomposition were a mean 219 K from the published ones (42% of the absolute temperature; +162 K with its sign), or 120 K (23%; +40 K) if their carbon can become graphite, against 85 K for guessing their median. Many of the published ones are only upper bounds, and one is disputed. On the old cases, which are no test of the changes, it grew the metal in 19 of the 24 that did (RPBE in 4, and rev-vdW-DF2 in 2 if every adsorbate crowds every other), and wrongly in 3 of the 11 that didn't. It was off by 78 K (16%; +58 K) in 18 lowest reported temperatures of growth, against 47 K for guessing, and by 267 K (50%; +255 K) in 8 of decomposition, or 126 K (24%; +37 K) with graphite, against 86 K. Temperatures outside 50 to 650 °C count as those ends, and without graphite 9 of the 15 precursors didn't decompose below 650 °C. Most of the processes that grew the metal burn the ligands of Ru, Rh or Ir, and none confirms the model's growth from a chloride, or of a silicide or an aluminide. The model also missed our pass mark on published processes for Co, Cu, Ni, Pt, W and four nitrides, with no silicide or aluminide among them. They were listed beforehand, but the model was then changed after runs on closely related cycles, and a few weren't calculated. In rev-vdW-DF2 it grew the metal in 13 of 15 that did (7 if every adsorbate crowds every other, and 4 in RPBE), though two of those were only a Cu precursor's own decomposition. The count stayed at 13 until more of nitrogen's steps were added, which made it 14, but that came after these results had been seen, so the gain is no test. It grew the metal in just 2 of 12 more that had been set aside as poorer tests. It grew a conducting nitride in 2 of 10 that did, and only from 450 °C. Of 28 that gave an oxide, another nitride or nothing, it wrongly grew the conductor in 11 (4 with that crowding), and nothing in 14. With O₂ or O₃ as the only co-reactant, all 12 processes of Co, Cu, Ni and W really gave oxides, but it gave the metal in 7. It was off by a mean 122 K (23% of the absolute temperature; +89 K with its sign) in 11 lowest reported temperatures of growth, most of all on the nitrides, against 79 K for guessing their median. In 11 temperatures of decomposition, many only bounds and none on Cu or Ni, it was off by 264 K (51%; +264 K), or 135 K (26%; +84 K) with graphite, against 66 K. Those figures count as 650 °C the 2 that didn't grow below that, and the 7 that didn't decompose (1 with graphite)."], "members": [{"member": "Mo((CH3)3CN)2(N(CH3)2)2", "note": "Any metal from the precursor by itself grows at this compound face's rates, though it would soon cover the face, so such growth may be false. The precursor's carbon has no sink in the model's main runs, so any that stays shuts the face, and limits the growth by assumption. A lack of deposition by the precursor alone, or a window's upper end, is therefore no sign that it's stable. In the other limit, if its carbon can also become graphite with no barrier, which may be too easy, the precursor alone first goes on depositing at 475 °C in rev-vdW-DF2. Only bare C atoms and chains become graphite, so any other fragments can jam the face, and delay that by over 100 K. Near or below the simulated amounts of N*, DFT's layers rebuild the face or react, so their saturation is unsure, and a real face may go on reacting.", "rev-vdW-DF2": 0.0, "r²SCAN+rVV10": 0.0, "optB88-vdW": 0.0, "RPBE": 0.0}, {"member": "Mo(C6H6)2", "note": "The precursor's carbon has no sink in the model's main runs, so any that stays shuts the face, and limits the growth by assumption. A lack of deposition by the precursor alone, or a window's upper end, is therefore no sign that it's stable. In the other limit, if its carbon can also become graphite with no barrier, which may be too easy, the precursor alone first goes on depositing at 500 °C in rev-vdW-DF2. Only bare C atoms and chains become graphite, so any other fragments can jam the face, and delay that by over 100 K. ", "rev-vdW-DF2": 0.0, "r²SCAN+rVV10": 0.0, "optB88-vdW": 0.0, "RPBE": 0.0}, {"member": "Mo(CO)6", "note": "Any metal from the precursor by itself grows at this compound face's rates, though it would soon cover the face, so such growth may be false. The precursor's carbon has no sink in the model's main runs, so any that stays shuts the face, and limits the growth by assumption. A lack of deposition by the precursor alone, or a window's upper end, is therefore no sign that it's stable. In the other limit, if its carbon can also become graphite with no barrier, which may be too easy, the precursor alone first goes on depositing at 450 °C in rev-vdW-DF2. Only bare C atoms and chains become graphite, so any other fragments can jam the face, and delay that by over 100 K.", "rev-vdW-DF2": 0.0, "r²SCAN+rVV10": 0.0, "optB88-vdW": 0.0, "RPBE": 0.0}, {"member": "Mo(N(CH3)2)4", "note": "Any metal from the precursor by itself grows at this compound face's rates, though it would soon cover the face, so such growth may be false. The precursor's carbon has no sink in the model's main runs, so any that stays shuts the face, and limits the growth by assumption. A lack of deposition by the precursor alone, or a window's upper end, is therefore no sign that it's stable. In the other limit, if its carbon can also become graphite with no barrier, which may be too easy, the precursor alone first goes on depositing at 200 °C in rev-vdW-DF2. Only bare C atoms and chains become graphite, so any other fragments can jam the face, and delay that by over 100 K.", "rev-vdW-DF2": 0.0, "r²SCAN+rVV10": 0.0, "optB88-vdW": 0.0, "RPBE": 0.0}, {"member": "MoBr4", "note": "Any metal from the precursor by itself grows at this compound face's rates, though it would soon cover the face, so such growth may be false. MoBr3 leaves as fast as its vapour pressure in the model allows at 350 to 450 °C in rev-vdW-DF2; 400 to 500 °C in r²SCAN+rVV10; 375 to 475 °C in optB88-vdW. That rate is an upper bound, and the pressure can be several powers of ten off, so any etching, onset or end of growth there is unsure.", "rev-vdW-DF2": 0.0, "r²SCAN+rVV10": 0.0, "optB88-vdW": 0.0, "RPBE": 0.0}, {"member": "MoCl4", "note": "MoCl3 leaves as fast as its vapour pressure in the model allows at 350 to 400 °C in rev-vdW-DF2; 350 to 425 °C in r²SCAN+rVV10; 375 to 425 °C in optB88-vdW. That rate is an upper bound, and the pressure can be several powers of ten off, so any etching, onset or end of growth there is unsure.", "rev-vdW-DF2": 0.0, "r²SCAN+rVV10": 0.0, "optB88-vdW": 0.0, "RPBE": 0.0}, {"member": "MoCl5", "note": "MoCl4 leaves as fast as its vapour pressure in the model allows at 50 to 75 °C in optB88-vdW. That rate is an upper bound, and the pressure can be several powers of ten off, so any etching, onset or end of growth there is unsure. In rev-vdW-DF2 at 200 to 400 °C a dose converts or removes nearly all of the main solid in the one layer within reach, so with a deeper reach it might go on.", "rev-vdW-DF2": 0.0, "r²SCAN+rVV10": 0.0, "optB88-vdW": 0.0, "RPBE": 0.0}, {"member": "MoF5", "note": "Any metal from the precursor by itself grows at this compound face's rates, though it would soon cover the face, so such growth may be false. MoF4 leaves as fast as its vapour pressure in the model allows at 100 to 150 °C in rev-vdW-DF2; 200 to 275 °C in r²SCAN+rVV10; 150 to 225 °C in optB88-vdW. That rate is an upper bound, and the pressure can be several powers of ten off, so any etching, onset or end of growth there is unsure. Growth counts as self-limited at 300 to 650 °C in r²SCAN+rVV10, though it's unlimited at a lower temperature. Only thresholds tell the two apart, so it may still rise in step with the dose. At 250 °C in rev-vdW-DF2 the cycles don't settle, but swing, and their mean is given. Such swings need the model's uniform layer, and may not be real. In rev-vdW-DF2 at 250 to 400 °C a dose converts or removes nearly all of the main solid in the one layer within reach, so with a deeper reach it might go on. Near or below the simulated amounts of F*, DFT's layers rebuild the face or react, so their saturation is unsure, and a real face may go on reacting.", "rev-vdW-DF2": 0.0, "r²SCAN+rVV10": 0.0, "optB88-vdW": 0.0, "RPBE": 0.0}, {"member": "MoF6", "note": "MoF5 leaves as fast as its vapour pressure in the model allows at 50 to 75 °C in r²SCAN+rVV10. That rate is an upper bound, and the pressure can be several powers of ten off, so any etching, onset or end of growth there is unsure. In rev-vdW-DF2 at 300 to 400 °C a dose converts or removes nearly all of the main solid in the one layer within reach, so with a deeper reach it might go on. Near or below the simulated amounts of F*, DFT's layers rebuild the face or react, so their saturation is unsure, and a real face may go on reacting.", "rev-vdW-DF2": 0.0, "r²SCAN+rVV10": 0.0, "optB88-vdW": 0.0, "RPBE": 0.0}, {"member": "MoH2Cp2", "note": "The precursor's carbon has no sink in the model's main runs, so any that stays shuts the face, and limits the growth by assumption. A lack of deposition by the precursor alone, or a window's upper end, is therefore no sign that it's stable. In the other limit, if its carbon can also become graphite with no barrier, which may be too easy, the precursor alone first goes on depositing at 625 °C in rev-vdW-DF2. Only bare C atoms and chains become graphite, so any other fragments can jam the face, and delay that by over 100 K.", "rev-vdW-DF2": 0.0, "r²SCAN+rVV10": 0.0, "optB88-vdW": 0.0, "RPBE": 0.0}, {"member": "MoI4", "note": "Any metal from the precursor by itself grows at this compound face's rates, though it would soon cover the face, so such growth may be false. MoI3 leaves as fast as its vapour pressure in the model allows at 400 to 500 °C in rev-vdW-DF2; 425 to 550 °C in r²SCAN+rVV10; 425 to 525 °C in optB88-vdW. That rate is an upper bound, and the pressure can be several powers of ten off, so any etching, onset or end of growth there is unsure. In rev-vdW-DF2 MoI4's dose is over 10,000 times its vapour pressure at 50 to 75 °C, so it would probably just condense there. The model doesn't let it, so any growth there may be false. Growth counts as self-limited at 525 to 550 °C in r²SCAN+rVV10, though it's unlimited at a lower temperature. Only thresholds tell the two apart, so it may still rise in step with the dose.", "rev-vdW-DF2": 0.0, "r²SCAN+rVV10": 0.0, "optB88-vdW": 0.0, "RPBE": 0.0}, {"member": "MoO2Br2", "note": "MoOBr2 or SiO leaves as fast as its vapour pressure in the model allows at 550 to 650 °C in rev-vdW-DF2; 375 °C in r²SCAN+rVV10; 550 to 650 °C in optB88-vdW; 425 to 550 °C in RPBE. That rate is an upper bound, and the pressure can be several powers of ten off, so any etching, onset or end of growth there is unsure. Near or below the simulated amounts of O*, DFT's layers rebuild the face or react, so their saturation is unsure, and a real face may go on reacting.", "rev-vdW-DF2": 0.0, "r²SCAN+rVV10": 0.0, "optB88-vdW": 0.0, "RPBE": 0.0}, {"member": "MoO2Cl2", "note": "MoOCl2 or SiO leaves as fast as its vapour pressure in the model allows at 550 to 650 °C in rev-vdW-DF2; 350 °C in r²SCAN+rVV10; 550 to 650 °C in optB88-vdW; 425 to 550 °C in RPBE. That rate is an upper bound, and the pressure can be several powers of ten off, so any etching, onset or end of growth there is unsure. Near or below the simulated amounts of O*, DFT's layers rebuild the face or react, so their saturation is unsure, and a real face may go on reacting.", "rev-vdW-DF2": 0.0, "r²SCAN+rVV10": 0.0, "optB88-vdW": 0.0, "RPBE": 0.0}, {"member": "MoOCl4", "note": "SiO leaves as fast as its vapour pressure in the model allows at 550 to 650 °C in rev-vdW-DF2; 550 to 650 °C in optB88-vdW; 425 to 475 °C in RPBE. That rate is an upper bound, and the pressure can be several powers of ten off, so any etching, onset or end of growth there is unsure. At 325 °C in RPBE the cycles don't settle, but swing, and their mean is given. Such swings need the model's uniform layer, and may not be real. Up to 400 °C the film is etched as MoOCl3 in only some functionals (225 to 400 °C in RPBE), so that may be their error. Near or below the simulated amounts of O*, DFT's layers rebuild the face or react, so their saturation is unsure, and a real face may go on reacting.", "rev-vdW-DF2": 0.0, "r²SCAN+rVV10": 0.0, "optB88-vdW": 0.0, "RPBE": 0.0}], "agreement": {"margin": 25.0, "all methods but RPBE": {"on_each_member's_sign": {"agree": 0, "disagree": 0, "too_close_to_tell": 14}, "on_each_pair's_order": {"agree": 0, "disagree": 0, "too_close_to_tell": 91}}, "all methods": {"on_each_member's_sign": {"agree": 0, "disagree": 0, "too_close_to_tell": 14}, "on_each_pair's_order": {"agree": 0, "disagree": 0, "too_close_to_tell": 91}}, "r²SCAN+rVV10 against rev-vdW-DF2": {"on_each_member's_sign": {"agree": 0, "disagree": 0, "too_close_to_tell": 14}, "on_each_pair's_order": {"agree": 0, "disagree": 0, "too_close_to_tell": 91}, "mean_difference": 0.0, "mean_absolute_difference_as_percent_of_the_mean_size": null, "mean_absolute_difference_in_changes_between_members_as_percent_of_their_mean_size": null}, "optB88-vdW against rev-vdW-DF2": {"on_each_member's_sign": {"agree": 0, "disagree": 0, "too_close_to_tell": 14}, "on_each_pair's_order": {"agree": 0, "disagree": 0, "too_close_to_tell": 91}, "mean_difference": 0.0, "mean_absolute_difference_as_percent_of_the_mean_size": null, "mean_absolute_difference_in_changes_between_members_as_percent_of_their_mean_size": null}, "RPBE against rev-vdW-DF2": {"on_each_member's_sign": {"agree": 0, "disagree": 0, "too_close_to_tell": 14}, "on_each_pair's_order": {"agree": 0, "disagree": 0, "too_close_to_tell": 91}, "mean_difference": 0.0, "mean_absolute_difference_as_percent_of_the_mean_size": null, "mean_absolute_difference_in_changes_between_members_as_percent_of_their_mean_size": null}}}]}